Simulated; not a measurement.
{"series": "Diffusion of W in place of Co, with one Co vacancy, along grain boundaries of CoSi2 (fluorite)", "what_changes": "the boundary", "about": "These values are gathered from the members' own records, and the series may have further members that aren't given here. A pair of members is compared in the methods that have both. The methods disagree on it if two put it in opposite orders, each by more than any stated margin, and it's otherwise too close to tell if one is within that margin. Signs are counted likewise. A percentage is null where the mean size is within the margin. Agreement between methods doesn't show that they're right.", "quantities": [{"quantity": "migration barrier in the easiest direction, in eV", "methods_and_checks": ["r²SCAN forms and saddles in the DFT code, from a learned potential's search, with the other methods as single points on those structures, scaled to their own lattices. They're at 0 K, with one defect in a small periodic cell. Each migration barrier counts from the lowest state in its own cell, so a boundary that binds the mover can have a higher one than the crystal and still carry more. A migration barrier leaves out the cost of forming the defect. Antisites weren't sought beside a guest, while one of the host's own defects stands for any small group that was found with that atom less or more. Too few measurements could be compared to pass or fail our migration barriers in conducting compounds. The mean error of r²SCAN was 1.56 eV for 3 loosely measured activation energies of guests in films of TiN (205% of their size, with all of ours too high). Such measurements disagree widely, and a film may have open gaps between its grains. "], "members": [{"member": "Σ11 (113)[1-10] symmetric tilt boundary", "note": "For W in place of Co, with one Co vacancy, at the boundary: its route along [1-10] passes a form with an atom on another element's site, and such routes weren't sought systematically. At the boundary a lone Co vacancy's lowest route passes through antisites in r²SCAN. Those weren't sought systematically beside the guest, so the guest's barrier may be too high, and its values don't compare with that vacancy's.", "r²SCAN": 3.82, "PBEsol": 3.54, "RPBE": 3.32}, {"member": "Σ5 (310)[001] symmetric tilt boundary", "note": "At the boundary its lowest form is Si on Co and an empty site of Si, which in r²SCAN is 1.54 eV under the lowest listed one with no antisite. For W in place of Co, with one Co vacancy, at the boundary: its lowest form has an atom on another element's site, and might come apart. Such forms weren't sought systematically, so other cells may have one that was missed. In r²SCAN, at the relaxations' settings, it lies 0.78 eV under the lowest relaxed form with none, from which its barriers would be that much lower. The relaxed hops of its routes don't pass that form, so its barriers assume equilibrium between the forms, and leaving it may take more. For W in place of Co, with one Co vacancy, at the boundary: its route along [1-30] passes a form with an atom on another element's site, and such routes weren't sought systematically. At the boundary a lone Co vacancy's lowest form has antisites in r²SCAN. Those weren't sought systematically beside the guest, so the pair may be only metastable, and its values don't compare with that vacancy's.", "r²SCAN": 4.52, "PBEsol": 4.1, "RPBE": 3.72}], "agreement": {"margin": 0.05, "all methods": {"on_each_member's_sign": {"agree": 2, "disagree": 0}, "on_each_pair's_order": {"agree": 1, "disagree": 0}}, "PBEsol against r²SCAN": {"on_each_member's_sign": {"agree": 2, "disagree": 0}, "on_each_pair's_order": {"agree": 1, "disagree": 0}, "mean_difference": -0.35, "mean_absolute_difference_as_percent_of_the_mean_size": 8.4, "mean_absolute_difference_in_changes_between_members_as_percent_of_their_mean_size": 20.0}, "RPBE against r²SCAN": {"on_each_member's_sign": {"agree": 2, "disagree": 0}, "on_each_pair's_order": {"agree": 1, "disagree": 0}, "mean_difference": -0.65, "mean_absolute_difference_as_percent_of_the_mean_size": 15.6, "mean_absolute_difference_in_changes_between_members_as_percent_of_their_mean_size": 42.9}}}, {"quantity": "segregation energy of the lowest state, in eV (negative where it's bound)", "methods_and_checks": ["r²SCAN forms and saddles in the DFT code, from a learned potential's search, with the other methods as single points on those structures, scaled to their own lattices. They're at 0 K, with one defect in a small periodic cell. Each migration barrier counts from the lowest state in its own cell, so a boundary that binds the mover can have a higher one than the crystal and still carry more. A migration barrier leaves out the cost of forming the defect. Antisites weren't sought beside a guest, while one of the host's own defects stands for any small group that was found with that atom less or more. Too few measurements could be compared to pass or fail our migration barriers in conducting compounds. The mean error of r²SCAN was 1.56 eV for 3 loosely measured activation energies of guests in films of TiN (205% of their size, with all of ours too high). Such measurements disagree widely, and a film may have open gaps between its grains. The perfect crystal's energy, from which a segregation energy counts, is corrected to a cell of 324 sites, by r²SCAN's change there, in every method. "], "members": [{"member": "Σ11 (113)[1-10] symmetric tilt boundary", "note": "For W in place of Co, with one Co vacancy, at the boundary: its route along [1-10] passes a form with an atom on another element's site, and such routes weren't sought systematically. For W in place of Co, with one Co vacancy, in the perfect crystal: its route in any direction passes a form with an atom on another element's site, and such routes weren't sought systematically. At the boundary a lone Co vacancy's lowest route passes through antisites in r²SCAN. Those weren't sought systematically beside the guest, so the guest's barrier may be too high, and its values don't compare with that vacancy's.", "r²SCAN": -3.24, "PBEsol": -2.85, "RPBE": -2.77}, {"member": "Σ5 (310)[001] symmetric tilt boundary", "note": "At the boundary its lowest form is Si on Co and an empty site of Si, which in r²SCAN is 1.54 eV under the lowest listed one with no antisite. For W in place of Co, with one Co vacancy, at the boundary: its lowest form has an atom on another element's site, and might come apart. Such forms weren't sought systematically, so other cells may have one that was missed. In r²SCAN, at the relaxations' settings, it lies 0.78 eV under the lowest relaxed form with none, from which its barriers would be that much lower. The relaxed hops of its routes don't pass that form, so its barriers assume equilibrium between the forms, and leaving it may take more. For W in place of Co, with one Co vacancy, at the boundary: its route along [1-30] passes a form with an atom on another element's site, and such routes weren't sought systematically. For W in place of Co, with one Co vacancy, in the perfect crystal: its route in any direction passes a form with an atom on another element's site, and such routes weren't sought systematically. At the boundary a lone Co vacancy's lowest form has antisites in r²SCAN. Those weren't sought systematically beside the guest, so the pair may be only metastable, and its values don't compare with that vacancy's.", "r²SCAN": -3.53, "PBEsol": -3.13, "RPBE": -2.86}], "agreement": {"margin": 0.05, "all methods": {"on_each_member's_sign": {"agree": 2, "disagree": 0}, "on_each_pair's_order": {"agree": 1, "disagree": 0}}, "PBEsol against r²SCAN": {"on_each_member's_sign": {"agree": 2, "disagree": 0}, "on_each_pair's_order": {"agree": 1, "disagree": 0}, "mean_difference": 0.395, "mean_absolute_difference_as_percent_of_the_mean_size": 11.7, "mean_absolute_difference_in_changes_between_members_as_percent_of_their_mean_size": 3.4}, "RPBE against r²SCAN": {"on_each_member's_sign": {"agree": 2, "disagree": 0}, "on_each_pair's_order": {"agree": 1, "disagree": 0}, "mean_difference": 0.57, "mean_absolute_difference_as_percent_of_the_mean_size": 16.8, "mean_absolute_difference_in_changes_between_members_as_percent_of_their_mean_size": 69.0}}}, {"quantity": "migration barrier in the easiest direction less the perfect crystal's, in eV", "methods_and_checks": ["r²SCAN forms and saddles in the DFT code, from a learned potential's search, with the other methods as single points on those structures, scaled to their own lattices. They're at 0 K, with one defect in a small periodic cell. Each migration barrier counts from the lowest state in its own cell, so a boundary that binds the mover can have a higher one than the crystal and still carry more. A migration barrier leaves out the cost of forming the defect. Antisites weren't sought beside a guest, while one of the host's own defects stands for any small group that was found with that atom less or more. Too few measurements could be compared to pass or fail our migration barriers in conducting compounds. The mean error of r²SCAN was 1.56 eV for 3 loosely measured activation energies of guests in films of TiN (205% of their size, with all of ours too high). Such measurements disagree widely, and a film may have open gaps between its grains. "], "members": [{"member": "Σ11 (113)[1-10] symmetric tilt boundary", "note": "For W in place of Co, with one Co vacancy, at the boundary: its route along [1-10] passes a form with an atom on another element's site, and such routes weren't sought systematically. For W in place of Co, with one Co vacancy, in the perfect crystal: its route in any direction passes a form with an atom on another element's site, and such routes weren't sought systematically. At the boundary a lone Co vacancy's lowest route passes through antisites in r²SCAN. Those weren't sought systematically beside the guest, so the guest's barrier may be too high, and its values don't compare with that vacancy's.", "r²SCAN": 1.34, "PBEsol": 1.12, "RPBE": 1.09}, {"member": "Σ5 (310)[001] symmetric tilt boundary", "note": "At the boundary its lowest form is Si on Co and an empty site of Si, which in r²SCAN is 1.54 eV under the lowest listed one with no antisite. For W in place of Co, with one Co vacancy, at the boundary: its lowest form has an atom on another element's site, and might come apart. Such forms weren't sought systematically, so other cells may have one that was missed. In r²SCAN, at the relaxations' settings, it lies 0.78 eV under the lowest relaxed form with none, from which its barriers would be that much lower. The relaxed hops of its routes don't pass that form, so its barriers assume equilibrium between the forms, and leaving it may take more. For W in place of Co, with one Co vacancy, at the boundary: its route along [1-30] passes a form with an atom on another element's site, and such routes weren't sought systematically. For W in place of Co, with one Co vacancy, in the perfect crystal: its route in any direction passes a form with an atom on another element's site, and such routes weren't sought systematically. At the boundary a lone Co vacancy's lowest form has antisites in r²SCAN. Those weren't sought systematically beside the guest, so the pair may be only metastable, and its values don't compare with that vacancy's.", "r²SCAN": 2.04, "PBEsol": 1.67, "RPBE": 1.5}], "agreement": {"margin": 0.05, "all methods": {"on_each_member's_sign": {"agree": 2, "disagree": 0}, "on_each_pair's_order": {"agree": 1, "disagree": 0}}, "PBEsol against r²SCAN": {"on_each_member's_sign": {"agree": 2, "disagree": 0}, "on_each_pair's_order": {"agree": 1, "disagree": 0}, "mean_difference": -0.295, "mean_absolute_difference_as_percent_of_the_mean_size": 17.5, "mean_absolute_difference_in_changes_between_members_as_percent_of_their_mean_size": 21.4}, "RPBE against r²SCAN": {"on_each_member's_sign": {"agree": 2, "disagree": 0}, "on_each_pair's_order": {"agree": 1, "disagree": 0}, "mean_difference": -0.395, "mean_absolute_difference_as_percent_of_the_mean_size": 23.4, "mean_absolute_difference_in_changes_between_members_as_percent_of_their_mean_size": 41.4}}}, {"quantity": "activation energy of that mover's dilute flux in the easiest direction less the perfect crystal's, in eV (with the segregation energy counted)", "methods_and_checks": ["r²SCAN forms and saddles in the DFT code, from a learned potential's search, with the other methods as single points on those structures, scaled to their own lattices. They're at 0 K, with one defect in a small periodic cell. Each migration barrier counts from the lowest state in its own cell, so a boundary that binds the mover can have a higher one than the crystal and still carry more. A migration barrier leaves out the cost of forming the defect. Antisites weren't sought beside a guest, while one of the host's own defects stands for any small group that was found with that atom less or more. Too few measurements could be compared to pass or fail our migration barriers in conducting compounds. The mean error of r²SCAN was 1.56 eV for 3 loosely measured activation energies of guests in films of TiN (205% of their size, with all of ours too high). Such measurements disagree widely, and a film may have open gaps between its grains. The perfect crystal's energy, from which a segregation energy counts, is corrected to a cell of 324 sites, by r²SCAN's change there, in every method. "], "members": [{"member": "Σ11 (113)[1-10] symmetric tilt boundary", "note": "For W in place of Co, with one Co vacancy, at the boundary: its route along [1-10] passes a form with an atom on another element's site, and such routes weren't sought systematically. For W in place of Co, with one Co vacancy, in the perfect crystal: its route in any direction passes a form with an atom on another element's site, and such routes weren't sought systematically. At the boundary a lone Co vacancy's lowest route passes through antisites in r²SCAN. Those weren't sought systematically beside the guest, so the guest's barrier may be too high, and its values don't compare with that vacancy's.", "r²SCAN": -1.91, "PBEsol": -1.74, "RPBE": -1.67}, {"member": "Σ5 (310)[001] symmetric tilt boundary", "note": "At the boundary its lowest form is Si on Co and an empty site of Si, which in r²SCAN is 1.54 eV under the lowest listed one with no antisite. For W in place of Co, with one Co vacancy, at the boundary: its lowest form has an atom on another element's site, and might come apart. Such forms weren't sought systematically, so other cells may have one that was missed. In r²SCAN, at the relaxations' settings, it lies 0.78 eV under the lowest relaxed form with none, from which its barriers would be that much lower. The relaxed hops of its routes don't pass that form, so its barriers assume equilibrium between the forms, and leaving it may take more. For W in place of Co, with one Co vacancy, at the boundary: its route along [1-30] passes a form with an atom on another element's site, and such routes weren't sought systematically. For W in place of Co, with one Co vacancy, in the perfect crystal: its route in any direction passes a form with an atom on another element's site, and such routes weren't sought systematically. At the boundary a lone Co vacancy's lowest form has antisites in r²SCAN. Those weren't sought systematically beside the guest, so the pair may be only metastable, and its values don't compare with that vacancy's.", "r²SCAN": -1.49, "PBEsol": -1.46, "RPBE": -1.36}], "agreement": {"margin": 0.05, "all methods": {"on_each_member's_sign": {"agree": 2, "disagree": 0}, "on_each_pair's_order": {"agree": 1, "disagree": 0}}, "PBEsol against r²SCAN": {"on_each_member's_sign": {"agree": 2, "disagree": 0}, "on_each_pair's_order": {"agree": 1, "disagree": 0}, "mean_difference": 0.1, "mean_absolute_difference_as_percent_of_the_mean_size": 5.9, "mean_absolute_difference_in_changes_between_members_as_percent_of_their_mean_size": 33.3}, "RPBE against r²SCAN": {"on_each_member's_sign": {"agree": 2, "disagree": 0}, "on_each_pair's_order": {"agree": 1, "disagree": 0}, "mean_difference": 0.185, "mean_absolute_difference_as_percent_of_the_mean_size": 10.9, "mean_absolute_difference_in_changes_between_members_as_percent_of_their_mean_size": 26.2}}}]}